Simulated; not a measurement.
{"material": "amorphous Al₄₆Si₃₄La₂₀ oxide", "family": "silicate, aluminate and oxynitride glasses", "design": {"Al": 46, "Mg": 0, "Sr": 0, "La": 20, "Y": 0, "Sc": 0, "Ta": 0, "Ti": 0, "nitrogen": 0}, "nominal_atomic_percent": {"Al": 17.23, "Si": 12.73, "La": 7.49, "O": 62.55}, "method": "One small cell of this glass, which a learned potential quenched from the melt. r²SCAN in the DFT code relaxed the atoms without spin, in a cell whose volume the potential had set, and HSE06 was run on the result. A gap lies between a cell's highest filled and lowest empty levels at Γ, so tail and defect states count. The formation energy is from the elements' crystals and O₂ and N₂ molecules, with no correction. The quench is many orders of magnitude faster than any real melt's, and the glass has no hydrogen or pores, so a deposited film may be denser or lighter. This composition may crystallise or unmix when it is really melted.", "check_against_measurements": "None of these values has been checked against measurements.", "atoms_in_the_cell": {"Al": 14, "La": 6, "O": 50, "Si": 10}, "shows_crystalline_order": false, "formation_energy_ev_per_atom": -3.186, "r2scan_gap_ev": 4.576, "hse06_gap_ev": 5.648, "relaxation": {"converged": true, "steps": 8, "energy_change_ev": -0.081, "largest_force_left_ev_per_angstrom": 0.043}, "structure_from_the_learned_potential": {"cubic_cell_side_angstrom": 10.302, "positions_angstrom": {"Al": [[7.921, 2.768, 9.861], [6.105, 9.339, 5.467], [9.363, 2.706, 2.222], [1.859, 9.22, 1.145], [3.571, 10.11, 3.766], [6.536, 1.465, 3.278], [7.377, 8.923, 8.41], [8.822, 8.381, 5.809], [2.754, 6.377, 0.414], [4.398, 2.953, 3.8], [0.588, 1.639, 10.16], [1.886, 4.141, 2.646], [4.61, 2.72, 7.061], [8.383, 1.563, 5.041]], "La": [[3.354, 6.992, 3.842], [6.059, 5.129, 9.457], [7.509, 5.26, 4.036], [1.894, 7.41, 7.65], [9.492, 5.865, 0.893], [4.276, 1.722, 0.604]], "O": [[6.399, 0.782, 1.646], [1.778, 4.103, 7.084], [7.065, 6.335, 0.999], [0.064, 0.795, 8.731], [1.888, 4.7, 4.353], [2.701, 5.441, 9.205], [0.798, 9.571, 6.719], [9.713, 1.214, 6.045], [1.823, 5.682, 1.74], [6.178, 2.966, 10.24], [7.26, 8.045, 5.253], [4.492, 6.395, 0.769], [8.714, 4.312, 2.415], [8.297, 4.992, 7.192], [3.072, 9.064, 2.433], [1.741, 7.949, 5.091], [3.417, 8.976, 7.612], [1.337, 3.161, 9.633], [4.546, 1.033, 6.85], [8.669, 9.507, 7.295], [0.348, 8.7, 1.897], [7.514, 9.573, 9.993], [1.813, 0.595, 0.595], [2.132, 7.93, 10.259], [3.348, 5.95, 6.098], [8.431, 1.708, 3.304], [2.02, 0.25, 4.49], [9.648, 7.052, 6.528], [6.01, 9.326, 7.334], [0.755, 2.927, 2.296], [6.892, 0.551, 4.869], [3.518, 3.557, 2.444], [7.65, 7.169, 8.405], [4.753, 0.198, 9.381], [5.809, 8.585, 1.5], [6.024, 3.761, 7.214], [8.059, 2.372, 8.133], [8.169, 9.349, 2.312], [5.584, 6.453, 3.182], [9.055, 6.992, 3.124], [4.535, 1.227, 3.408], [4.581, 9.018, 4.696], [10.173, 6.324, 8.892], [8.239, 4.505, 9.817], [3.742, 3.165, 8.538], [7.965, 3.176, 5.551], [9.831, 9.174, 4.45], [3.822, 3.352, 5.509], [9.226, 2.052, 0.547], [6.1, 3.196, 3.587]], "Si": [[5.761, 6.982, 1.657], [2.653, 4.549, 5.762], [7.646, 3.504, 7.083], [2.307, 3.948, 8.649], [7.011, 9.649, 1.205], [8.962, 6.331, 7.838], [1.119, 9.412, 5.113], [9.95, 0.3, 7.32], [9.419, 8.528, 2.882], [4.56, 10.05, 7.862]]}}, "structure_relaxed_by_dft": {"cubic_cell_side_angstrom": 10.302, "positions_angstrom": {"Al": [[7.921, 2.803, 9.846], [6.103, 9.335, 5.467], [9.365, 2.725, 2.219], [1.859, 9.212, 1.131], [3.574, 10.09, 3.742], [6.536, 1.472, 3.285], [7.402, 8.941, 8.412], [8.831, 8.37, 5.812], [2.752, 6.386, 0.42], [4.385, 2.927, 3.802], [0.588, 1.642, 10.181], [1.886, 4.139, 2.646], [4.592, 2.687, 7.052], [8.405, 1.567, 5.032]], "La": [[3.323, 6.963, 3.836], [6.062, 5.164, 9.447], [7.506, 5.27, 4.032], [1.879, 7.38, 7.648], [9.493, 5.912, 0.878], [4.268, 1.738, 0.59]], "O": [[6.424, 0.805, 1.638], [1.76, 4.122, 7.099], [7.062, 6.369, 0.981], [0.077, 0.773, 8.747], [1.873, 4.698, 4.359], [2.707, 5.432, 9.22], [0.827, 9.585, 6.719], [9.731, 1.232, 6.048], [1.834, 5.692, 1.758], [6.178, 2.993, 10.211], [7.263, 8.049, 5.262], [4.488, 6.432, 0.781], [8.704, 4.332, 2.42], [8.218, 5.018, 7.195], [3.071, 9.025, 2.423], [1.739, 7.941, 5.1], [3.472, 8.885, 7.644], [1.366, 3.147, 9.647], [4.483, 0.996, 6.848], [8.693, 9.51, 7.283], [0.367, 8.666, 1.919], [7.51, 9.554, 10.008], [1.811, 0.597, 0.612], [2.1, 7.917, 10.236], [3.358, 5.926, 6.095], [8.429, 1.721, 3.299], [2.014, 0.244, 4.451], [9.646, 7.026, 6.509], [6.025, 9.357, 7.347], [0.755, 2.934, 2.262], [6.894, 0.563, 4.881], [3.516, 3.556, 2.458], [7.671, 7.196, 8.397], [4.708, 0.203, 9.389], [5.813, 8.606, 1.554], [6.016, 3.704, 7.185], [8.086, 2.399, 8.129], [8.194, 9.365, 2.312], [5.581, 6.448, 3.185], [9.044, 6.992, 3.14], [4.541, 1.21, 3.388], [4.583, 9.014, 4.69], [10.167, 6.291, 8.87], [8.226, 4.539, 9.814], [3.745, 3.161, 8.528], [8.006, 3.192, 5.531], [9.834, 9.169, 4.471], [3.787, 3.328, 5.507], [9.219, 2.083, 0.539], [6.089, 3.191, 3.614]], "Si": [[5.762, 6.996, 1.669], [2.629, 4.534, 5.769], [7.637, 3.502, 7.061], [2.315, 3.944, 8.654], [7.015, 9.654, 1.229], [8.953, 6.327, 7.825], [1.14, 9.415, 5.116], [9.973, 0.305, 7.321], [9.433, 8.525, 2.899], [4.551, 10.03, 7.871]]}}, "run_times": ["a learned potential's quench at 7 K/ps in LAMMPS, 4 melts to a run, 4 runs (398 to 403 atoms): 2,948 to 3,413 s each on 4 vCPUs (AMD EPYC, Intel Xeon).", "a learned potential's quench of 6 small cells in LAMMPS (80 atoms): 190 s on 4 vCPUs (AMD EPYC).", "r²SCAN relaxation, 6 runs (80 to 83 atoms): 24 to 37 s each on 16 vCPUs (AMD EPYC, Intel Xeon).", "r²SCAN single point, 6 runs (80 to 83 atoms): 6 to 16 s each on 16 vCPUs (AMD EPYC, Intel Xeon).", "HSE06 single point, 6 runs (80 to 83 atoms): 28 to 36 s each on 16 vCPUs (Intel Xeon)."]}